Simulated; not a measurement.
{"series": "Thermal ALD from Rh(MeCp)(chd) and O2", "what_changes": "the film or its face", "about": "These values are gathered from the members' own records, and the series may have further members that aren't given here. A pair of members is compared in the methods that have both. The methods disagree on it if two put it in opposite orders, each by more than any stated margin, and it's otherwise too close to tell if one is within that margin. Signs are counted likewise. A percentage is null where the mean size is within the margin. Agreement between methods doesn't show that they're right.", "quantities": [{"quantity": "the lowest temperature at which the film grows, limited or not, in K", "methods_and_checks": ["Our own mean-field simulations of thermal ALD on one face of the film, every 25 °C from 50 to 650 °C, with rate constants from plane-wave DFT: rev-vdW-DF2's structures and vibrations, and each functional's single points. Doses are 10 Pa of the precursor for 2 s and 100 Pa of each co-reactant for 10 s. optB88-vdW is close kin to rev-vdW-DF2, and RPBE has no dispersion, which can give a molecule a false barrier to landing. The model has only the film's own surface and buries free carbon only where a quantity says so, so it can miss the decomposition that ends a real window. It assumes that by-products never return, so that an uphill cycle can run, that a dose of Si or B limits itself, and that just one layer of a compound film can react in a cycle, and mixes freely. It also assumes that H and a co-reactant's own species don't crowd the precursor's, though in DFT's layers they do. Many windows rest on that, so a note gives rev-vdW-DF2's value with shared crowding where it differs. Each cycle has its own list of steps, whose choice can change a carbon-bearing precursor's growth hundreds of times, and decide whether there is any. A full layer can jam, since a step's products need their whole size in it, which can give a false lack of growth. Growth can be very sensitive to those sizes: making one residue 7% smaller cut one cycle's a hundredfold, and giving fragments that differ only in H their own sizes, in place of one, moved some onsets by over 200 K, in several functionals alike. Growth counts as the film's where it's near its composition, the precursor doesn't go on depositing with its residues, and no one foreign solid stays favoured, with over one atom a nm² of its foreign elements on the face, through all the doses (in unlimited growth, the precursor's) of the last cycle, or of most of the last ones where they swing. One usually is after some dose, so a real film may be impure. Growth doesn't count as self-limited where a longer dose of the precursor, or of a co-reactant with Al or Zn, was found to raise the deposit steeply, to several layers. All four functionals put every checked deposition from a halide, a carbonyl or RuO4 too far uphill, by about half of its enthalpy's mean size, so a lack of growth, or etching, may be false even where they agree. This model missed our pass mark against published processes (70% of each outcome right, and temperatures within 50 K, better than guessing their median and 75% in order). So did an earlier version, whose cases guided its changes. It ran at its own doses, on flat faces, and is fitted to no case, but wasn't built blind to any. Growth counted, self-limited or not, at any temperature that the paper tried, unless one foreign solid stayed favoured. The figures are rev-vdW-DF2's. Its new cases are too few for a pass. Of 6 processes that grew the metal, it grew it in 3, but all of those are just old cases with one more dose. In 6 that grew an oxide or a nitride, it grew no metal, but nothing else either. For 7 precursors, its temperatures of decomposition were a mean 219 K from the published ones (42% of the absolute temperature; +162 K with its sign), or 120 K (23%; +40 K) if their carbon can become graphite, against 85 K for guessing their median. Many of the published ones are only upper bounds, and one is disputed. On the old cases, which are no test of the changes, it grew the metal in 19 of the 24 that did (RPBE in 4, and rev-vdW-DF2 in 2 if every adsorbate crowds every other), and wrongly in 3 of the 11 that didn't. It was off by 78 K (16%; +58 K) in 18 lowest reported temperatures of growth, against 47 K for guessing, and by 267 K (50%; +255 K) in 8 of decomposition, or 126 K (24%; +37 K) with graphite, against 86 K. Temperatures outside 50 to 650 °C count as those ends, and without graphite 9 of the 15 precursors didn't decompose below 650 °C. Most of the processes that grew the metal burn the ligands of Ru, Rh or Ir, and none confirms the model's growth from a chloride, or of a silicide or an aluminide. The model also missed our pass mark on published processes for Co, Cu, Ni, Pt, W and four nitrides, with no silicide or aluminide among them. They were listed beforehand, but the model was then changed after runs on closely related cycles, and a few weren't calculated. In rev-vdW-DF2 it grew the metal in 13 of 15 that did (7 if every adsorbate crowds every other, and 4 in RPBE), though two of those were only a Cu precursor's own decomposition. The count stayed at 13 until more of nitrogen's steps were added, which made it 14, but that came after these results had been seen, so the gain is no test. It grew the metal in just 2 of 12 more that had been set aside as poorer tests. It grew a conducting nitride in 2 of 10 that did, and only from 450 °C. Of 28 that gave an oxide, another nitride or nothing, it wrongly grew the conductor in 11 (4 with that crowding), and nothing in 14. With O₂ or O₃ as the only co-reactant, all 12 processes of Co, Cu, Ni and W really gave oxides, but it gave the metal in 7. It was off by a mean 122 K (23% of the absolute temperature; +89 K with its sign) in 11 lowest reported temperatures of growth, most of all on the nitrides, against 79 K for guessing their median. In 11 temperatures of decomposition, many only bounds and none on Cu or Ni, it was off by 264 K (51%; +264 K), or 135 K (26%; +84 K) with graphite, against 66 K. Those figures count as 650 °C the 2 that didn't grow below that, and the 7 that didn't decompose (1 with graphite)."], "members": [{"member": "Rh(100)", "note": "None up to 923 K in RPBE. With shared crowding, 623 K. At 300 °C rev-vdW-DF2 favours solid C after Rh(MeCp)(chd), by 0.67 eV an atom; and RhO2 after O2, by 0.44 eV an atom. The model keeps such atoms on top, for another dose to remove, so a real film may be less pure, or that solid. The precursor's carbon has no sink in the model's main runs, so any that stays shuts the face, and limits the growth by assumption. A lack of deposition by the precursor alone, or a window's upper end, is therefore no sign that it's stable. In the other limit, if its carbon can also become graphite with no barrier, which may be too easy, the precursor alone first goes on depositing at 275 °C in rev-vdW-DF2. Only bare C atoms and chains become graphite, so any other fragments can jam the face, and delay that by over 100 K. RhO2 leaves as fast as its vapour pressure in the model allows at 350 to 425 °C in RPBE. That rate is an upper bound, and the pressure can be several powers of ten off, so any etching, onset or end of growth there is unsure. At 225 °C in r²SCAN+rVV10 the cycles don't settle, but swing, and their mean is given. Such swings need the model's uniform layer, and may not be real. Up to 400 °C the film is etched as RhO2 in only some functionals (375 to 400 °C in RPBE), so that may be their error. At 375 °C that gas's vapour pressure is about 1e-17 Pa in rev-vdW-DF2, 1e-23 Pa in r²SCAN+rVV10, 1e-18 Pa in optB88-vdW and 1e-5 Pa in RPBE. Near or below the simulated amounts of O*, DFT's layers rebuild the face or react, so their saturation is unsure, and a real face may go on reacting.", "rev-vdW-DF2": 473.0, "r²SCAN+rVV10": 498.0, "optB88-vdW": 473.0}, {"member": "Rh(111)", "note": "None up to 923 K in RPBE. With shared crowding, 673 K. The cycles already deposit from 448 K in r²SCAN+rVV10 (solid C) and 448 K in optB88-vdW (solid C), and only the favouring of that solid keeps this from counting. How much of it would form wasn't calculated. At 275 °C rev-vdW-DF2 favours solid C after Rh(MeCp)(chd), by 0.88 eV an atom; and RhO2 after O2, by 0.39 eV an atom. The model keeps such atoms on top, for another dose to remove, so a real film may be less pure, or that solid. Its outcome depends on steps whose tops weren't found. The precursor's carbon has no sink in the model's main runs, so any that stays shuts the face, and limits the growth by assumption. A lack of deposition by the precursor alone, or a window's upper end, is therefore no sign that it's stable. In the other limit, if its carbon can also become graphite with no barrier, which may be too easy, the precursor alone first goes on depositing at 375 °C in rev-vdW-DF2. Only bare C atoms and chains become graphite, so any other fragments can jam the face, and delay that by over 100 K. RhO2 leaves as fast as its vapour pressure in the model allows at 350 to 400 °C in RPBE. That rate is an upper bound, and the pressure can be several powers of ten off, so any etching, onset or end of growth there is unsure. Up to 400 °C the film is etched as RhO2 in only some functionals (375 to 400 °C in RPBE), so that may be their error. At 375 °C that gas's vapour pressure is about 1e-17 Pa in rev-vdW-DF2, 1e-23 Pa in r²SCAN+rVV10, 1e-18 Pa in optB88-vdW and 1e-5 Pa in RPBE.", "rev-vdW-DF2": 423.0, "r²SCAN+rVV10": 498.0, "optB88-vdW": 473.0}, {"member": "Rh(211)", "note": "None up to 923 K in RPBE. With shared crowding, 673 K. The cycles already deposit from 323 K in rev-vdW-DF2 (solid C) and 323 K in optB88-vdW (solid C), and only the favouring of that solid keeps this from counting. How much of it would form wasn't calculated. At 275 °C rev-vdW-DF2 favours solid C after Rh(MeCp)(chd), by 0.32 eV an atom; and RhO2 after O2, by 0.46 eV an atom. The model keeps such atoms on top, for another dose to remove, so a real film may be less pure, or that solid. In the model all sites are alike, and each fragment and top has the best place that was found, so on this face every site can act as the step's edge, and the terraces have no paths of their own. As the precursor lands, a ligand already lets go of much of its hold on the metal, so its binding includes that, and its first barriers aren't those of the whole molecule. Whether a search finds such a form is partly chance, and can make similar precursors' binding differ by over 2 eV. The precursor's carbon has no sink in the model's main runs, so any that stays shuts the face, and limits the growth by assumption. A lack of deposition by the precursor alone, or a window's upper end, is therefore no sign that it's stable. In the other limit, if its carbon can also become graphite with no barrier, which may be too easy, the precursor alone first goes on depositing at 100 °C in rev-vdW-DF2. Only bare C atoms and chains become graphite, so any other fragments can jam the face, and delay that by over 100 K. RhO2 leaves as fast as its vapour pressure in the model allows at 350 to 425 °C in RPBE. That rate is an upper bound, and the pressure can be several powers of ten off, so any etching, onset or end of growth there is unsure. Growth counts as self-limited at 275 to 300 and 375 to 550 °C in optB88-vdW, though it's unlimited at a lower temperature. Only thresholds tell the two apart, so it may still rise in step with the dose. Growth counts as self-limited at 375 to 450 °C in rev-vdW-DF2, but may not be saturated, since at up to 100 K less the deposit rises steeply with a longer dose. At 50 to 75 °C in rev-vdW-DF2; 50 °C in optB88-vdW the cycles don't settle, but swing, and their mean is given. Such swings need the model's uniform layer, and may not be real. Up to 400 °C the film is etched as RhO2 in only some functionals (375 to 400 °C in RPBE), so that may be their error. At 375 °C that gas's vapour pressure is about 1e-17 Pa in rev-vdW-DF2, 1e-23 Pa in r²SCAN+rVV10, 1e-18 Pa in optB88-vdW and 1e-5 Pa in RPBE. In rev-vdW-DF2 at 50 to 100 and 325 to 650 °C the cycles leave over 1.5 units of adsorbed oxide on each nm². It's crowded by its footprint, a rough rule on which the growth can depend strongly. Near or below the simulated amounts of O*, DFT's layers rebuild the face or react, so their saturation is unsure, and a real face may go on reacting.", "rev-vdW-DF2": 373.0, "r²SCAN+rVV10": 473.0, "optB88-vdW": 548.0}], "agreement": {"margin": 25.0, "all methods": {"on_each_member's_sign": {"agree": 3, "disagree": 0}, "on_each_pair's_order": {"agree": 0, "disagree": 2, "too_close_to_tell": 1}}, "r²SCAN+rVV10 against rev-vdW-DF2": {"on_each_member's_sign": {"agree": 3, "disagree": 0}, "on_each_pair's_order": {"agree": 0, "disagree": 0, "too_close_to_tell": 3}, "mean_difference": 66.7, "mean_absolute_difference_as_percent_of_the_mean_size": 15.8, "mean_absolute_difference_in_changes_between_members_as_percent_of_their_mean_size": 75.0}, "optB88-vdW against rev-vdW-DF2": {"on_each_member's_sign": {"agree": 3, "disagree": 0}, "on_each_pair's_order": {"agree": 0, "disagree": 2, "too_close_to_tell": 1}, "mean_difference": 75.0, "mean_absolute_difference_as_percent_of_the_mean_size": 17.7, "mean_absolute_difference_in_changes_between_members_as_percent_of_their_mean_size": 175.0}}}, {"quantity": "the lowest temperature at which the precursor by itself goes on depositing its metal, or a carbide, nitride, oxide or phosphide of it, in K", "methods_and_checks": ["Our own mean-field simulations of thermal ALD on one face of the film, every 25 °C from 50 to 650 °C, with rate constants from plane-wave DFT: rev-vdW-DF2's structures and vibrations, and each functional's single points. Doses are 10 Pa of the precursor for 2 s and 100 Pa of each co-reactant for 10 s. optB88-vdW is close kin to rev-vdW-DF2, and RPBE has no dispersion, which can give a molecule a false barrier to landing. The model has only the film's own surface and buries free carbon only where a quantity says so, so it can miss the decomposition that ends a real window. It assumes that by-products never return, so that an uphill cycle can run, that a dose of Si or B limits itself, and that just one layer of a compound film can react in a cycle, and mixes freely. It also assumes that H and a co-reactant's own species don't crowd the precursor's, though in DFT's layers they do. Many windows rest on that, so a note gives rev-vdW-DF2's value with shared crowding where it differs. Each cycle has its own list of steps, whose choice can change a carbon-bearing precursor's growth hundreds of times, and decide whether there is any. A full layer can jam, since a step's products need their whole size in it, which can give a false lack of growth. Growth can be very sensitive to those sizes: making one residue 7% smaller cut one cycle's a hundredfold, and giving fragments that differ only in H their own sizes, in place of one, moved some onsets by over 200 K, in several functionals alike. Growth counts as the film's where it's near its composition, the precursor doesn't go on depositing with its residues, and no one foreign solid stays favoured, with over one atom a nm² of its foreign elements on the face, through all the doses (in unlimited growth, the precursor's) of the last cycle, or of most of the last ones where they swing. One usually is after some dose, so a real film may be impure. Growth doesn't count as self-limited where a longer dose of the precursor, or of a co-reactant with Al or Zn, was found to raise the deposit steeply, to several layers. All four functionals put every checked deposition from a halide, a carbonyl or RuO4 too far uphill, by about half of its enthalpy's mean size, so a lack of growth, or etching, may be false even where they agree. This model missed our pass mark against published processes (70% of each outcome right, and temperatures within 50 K, better than guessing their median and 75% in order). So did an earlier version, whose cases guided its changes. It ran at its own doses, on flat faces, and is fitted to no case, but wasn't built blind to any. Growth counted, self-limited or not, at any temperature that the paper tried, unless one foreign solid stayed favoured. The figures are rev-vdW-DF2's. Its new cases are too few for a pass. Of 6 processes that grew the metal, it grew it in 3, but all of those are just old cases with one more dose. In 6 that grew an oxide or a nitride, it grew no metal, but nothing else either. For 7 precursors, its temperatures of decomposition were a mean 219 K from the published ones (42% of the absolute temperature; +162 K with its sign), or 120 K (23%; +40 K) if their carbon can become graphite, against 85 K for guessing their median. Many of the published ones are only upper bounds, and one is disputed. On the old cases, which are no test of the changes, it grew the metal in 19 of the 24 that did (RPBE in 4, and rev-vdW-DF2 in 2 if every adsorbate crowds every other), and wrongly in 3 of the 11 that didn't. It was off by 78 K (16%; +58 K) in 18 lowest reported temperatures of growth, against 47 K for guessing, and by 267 K (50%; +255 K) in 8 of decomposition, or 126 K (24%; +37 K) with graphite, against 86 K. Temperatures outside 50 to 650 °C count as those ends, and without graphite 9 of the 15 precursors didn't decompose below 650 °C. Most of the processes that grew the metal burn the ligands of Ru, Rh or Ir, and none confirms the model's growth from a chloride, or of a silicide or an aluminide. The model also missed our pass mark on published processes for Co, Cu, Ni, Pt, W and four nitrides, with no silicide or aluminide among them. They were listed beforehand, but the model was then changed after runs on closely related cycles, and a few weren't calculated. In rev-vdW-DF2 it grew the metal in 13 of 15 that did (7 if every adsorbate crowds every other, and 4 in RPBE), though two of those were only a Cu precursor's own decomposition. The count stayed at 13 until more of nitrogen's steps were added, which made it 14, but that came after these results had been seen, so the gain is no test. It grew the metal in just 2 of 12 more that had been set aside as poorer tests. It grew a conducting nitride in 2 of 10 that did, and only from 450 °C. Of 28 that gave an oxide, another nitride or nothing, it wrongly grew the conductor in 11 (4 with that crowding), and nothing in 14. With O₂ or O₃ as the only co-reactant, all 12 processes of Co, Cu, Ni and W really gave oxides, but it gave the metal in 7. It was off by a mean 122 K (23% of the absolute temperature; +89 K with its sign) in 11 lowest reported temperatures of growth, most of all on the nitrides, against 79 K for guessing their median. In 11 temperatures of decomposition, many only bounds and none on Cu or Ni, it was off by 264 K (51%; +264 K), or 135 K (26%; +84 K) with graphite, against 66 K. Those figures count as 650 °C the 2 that didn't grow below that, and the 7 that didn't decompose (1 with graphite)."], "members": [{"member": "Rh(100)", "note": "No temperature can be given in rev-vdW-DF2, r²SCAN+rVV10, optB88-vdW and RPBE. The precursor's carbon has no sink in the model's main runs, so any that stays shuts the face, and limits the growth by assumption. A lack of deposition by the precursor alone, or a window's upper end, is therefore no sign that it's stable. In the other limit, if its carbon can also become graphite with no barrier, which may be too easy, the precursor alone first goes on depositing at 275 °C in rev-vdW-DF2. Only bare C atoms and chains become graphite, so any other fragments can jam the face, and delay that by over 100 K."}, {"member": "Rh(111)", "note": "No temperature can be given in rev-vdW-DF2, r²SCAN+rVV10 and RPBE. Its outcome depends on steps whose tops weren't found. The precursor's carbon has no sink in the model's main runs, so any that stays shuts the face, and limits the growth by assumption. A lack of deposition by the precursor alone, or a window's upper end, is therefore no sign that it's stable. In the other limit, if its carbon can also become graphite with no barrier, which may be too easy, the precursor alone first goes on depositing at 375 °C in rev-vdW-DF2. Only bare C atoms and chains become graphite, so any other fragments can jam the face, and delay that by over 100 K.", "optB88-vdW": 848.0}, {"member": "Rh(211)", "note": "No temperature can be given in r²SCAN+rVV10 and RPBE. Perhaps lower in optB88-vdW. With shared crowding, 323 K. In the model all sites are alike, and each fragment and top has the best place that was found, so on this face every site can act as the step's edge, and the terraces have no paths of their own. As the precursor lands, a ligand already lets go of much of its hold on the metal, so its binding includes that, and its first barriers aren't those of the whole molecule. Whether a search finds such a form is partly chance, and can make similar precursors' binding differ by over 2 eV. The precursor's carbon has no sink in the model's main runs, so any that stays shuts the face, and limits the growth by assumption. A lack of deposition by the precursor alone, or a window's upper end, is therefore no sign that it's stable. In the other limit, if its carbon can also become graphite with no barrier, which may be too easy, the precursor alone first goes on depositing at 100 °C in rev-vdW-DF2. Only bare C atoms and chains become graphite, so any other fragments can jam the face, and delay that by over 100 K.", "rev-vdW-DF2": 448.0, "optB88-vdW": 323.0}]}, {"quantity": "the lowest temperature at which one dose of the precursor by itself leaves a C atom a nm² in broken ligands, in K", "methods_and_checks": ["Our own mean-field simulations of thermal ALD on one face of the film, every 25 °C from 50 to 650 °C, with rate constants from plane-wave DFT: rev-vdW-DF2's structures and vibrations, and each functional's single points. Doses are 10 Pa of the precursor for 2 s and 100 Pa of each co-reactant for 10 s. optB88-vdW is close kin to rev-vdW-DF2, and RPBE has no dispersion, which can give a molecule a false barrier to landing. The model has only the film's own surface and buries free carbon only where a quantity says so, so it can miss the decomposition that ends a real window. It assumes that by-products never return, so that an uphill cycle can run, that a dose of Si or B limits itself, and that just one layer of a compound film can react in a cycle, and mixes freely. It also assumes that H and a co-reactant's own species don't crowd the precursor's, though in DFT's layers they do. Many windows rest on that, so a note gives rev-vdW-DF2's value with shared crowding where it differs. Each cycle has its own list of steps, whose choice can change a carbon-bearing precursor's growth hundreds of times, and decide whether there is any. A full layer can jam, since a step's products need their whole size in it, which can give a false lack of growth. Growth can be very sensitive to those sizes: making one residue 7% smaller cut one cycle's a hundredfold, and giving fragments that differ only in H their own sizes, in place of one, moved some onsets by over 200 K, in several functionals alike. Growth counts as the film's where it's near its composition, the precursor doesn't go on depositing with its residues, and no one foreign solid stays favoured, with over one atom a nm² of its foreign elements on the face, through all the doses (in unlimited growth, the precursor's) of the last cycle, or of most of the last ones where they swing. One usually is after some dose, so a real film may be impure. Growth doesn't count as self-limited where a longer dose of the precursor, or of a co-reactant with Al or Zn, was found to raise the deposit steeply, to several layers. All four functionals put every checked deposition from a halide, a carbonyl or RuO4 too far uphill, by about half of its enthalpy's mean size, so a lack of growth, or etching, may be false even where they agree. This model missed our pass mark against published processes (70% of each outcome right, and temperatures within 50 K, better than guessing their median and 75% in order). So did an earlier version, whose cases guided its changes. It ran at its own doses, on flat faces, and is fitted to no case, but wasn't built blind to any. Growth counted, self-limited or not, at any temperature that the paper tried, unless one foreign solid stayed favoured. The figures are rev-vdW-DF2's. Its new cases are too few for a pass. Of 6 processes that grew the metal, it grew it in 3, but all of those are just old cases with one more dose. In 6 that grew an oxide or a nitride, it grew no metal, but nothing else either. For 7 precursors, its temperatures of decomposition were a mean 219 K from the published ones (42% of the absolute temperature; +162 K with its sign), or 120 K (23%; +40 K) if their carbon can become graphite, against 85 K for guessing their median. Many of the published ones are only upper bounds, and one is disputed. On the old cases, which are no test of the changes, it grew the metal in 19 of the 24 that did (RPBE in 4, and rev-vdW-DF2 in 2 if every adsorbate crowds every other), and wrongly in 3 of the 11 that didn't. It was off by 78 K (16%; +58 K) in 18 lowest reported temperatures of growth, against 47 K for guessing, and by 267 K (50%; +255 K) in 8 of decomposition, or 126 K (24%; +37 K) with graphite, against 86 K. Temperatures outside 50 to 650 °C count as those ends, and without graphite 9 of the 15 precursors didn't decompose below 650 °C. Most of the processes that grew the metal burn the ligands of Ru, Rh or Ir, and none confirms the model's growth from a chloride, or of a silicide or an aluminide. The model also missed our pass mark on published processes for Co, Cu, Ni, Pt, W and four nitrides, with no silicide or aluminide among them. They were listed beforehand, but the model was then changed after runs on closely related cycles, and a few weren't calculated. In rev-vdW-DF2 it grew the metal in 13 of 15 that did (7 if every adsorbate crowds every other, and 4 in RPBE), though two of those were only a Cu precursor's own decomposition. The count stayed at 13 until more of nitrogen's steps were added, which made it 14, but that came after these results had been seen, so the gain is no test. It grew the metal in just 2 of 12 more that had been set aside as poorer tests. It grew a conducting nitride in 2 of 10 that did, and only from 450 °C. Of 28 that gave an oxide, another nitride or nothing, it wrongly grew the conductor in 11 (4 with that crowding), and nothing in 14. With O₂ or O₃ as the only co-reactant, all 12 processes of Co, Cu, Ni and W really gave oxides, but it gave the metal in 7. It was off by a mean 122 K (23% of the absolute temperature; +89 K with its sign) in 11 lowest reported temperatures of growth, most of all on the nitrides, against 79 K for guessing their median. In 11 temperatures of decomposition, many only bounds and none on Cu or Ni, it was off by 264 K (51%; +264 K), or 135 K (26%; +84 K) with graphite, against 66 K. Those figures count as 650 °C the 2 that didn't grow below that, and the 7 that didn't decompose (1 with graphite)."], "members": [{"member": "Rh(100)", "note": "None up to 923 K in RPBE. Perhaps lower in rev-vdW-DF2, r²SCAN+rVV10 and optB88-vdW. The precursor's carbon has no sink in the model's main runs, so any that stays shuts the face, and limits the growth by assumption. A lack of deposition by the precursor alone, or a window's upper end, is therefore no sign that it's stable. In the other limit, if its carbon can also become graphite with no barrier, which may be too easy, the precursor alone first goes on depositing at 275 °C in rev-vdW-DF2. Only bare C atoms and chains become graphite, so any other fragments can jam the face, and delay that by over 100 K.", "rev-vdW-DF2": 323.0, "r²SCAN+rVV10": 323.0, "optB88-vdW": 323.0}, {"member": "Rh(111)", "note": "None up to 923 K in RPBE. Perhaps lower in rev-vdW-DF2, r²SCAN+rVV10 and optB88-vdW. Its outcome depends on steps whose tops weren't found. The precursor's carbon has no sink in the model's main runs, so any that stays shuts the face, and limits the growth by assumption. A lack of deposition by the precursor alone, or a window's upper end, is therefore no sign that it's stable. In the other limit, if its carbon can also become graphite with no barrier, which may be too easy, the precursor alone first goes on depositing at 375 °C in rev-vdW-DF2. Only bare C atoms and chains become graphite, so any other fragments can jam the face, and delay that by over 100 K.", "rev-vdW-DF2": 323.0, "r²SCAN+rVV10": 323.0, "optB88-vdW": 323.0}, {"member": "Rh(211)", "note": "Perhaps lower in rev-vdW-DF2, r²SCAN+rVV10, optB88-vdW and RPBE. In the model all sites are alike, and each fragment and top has the best place that was found, so on this face every site can act as the step's edge, and the terraces have no paths of their own. As the precursor lands, a ligand already lets go of much of its hold on the metal, so its binding includes that, and its first barriers aren't those of the whole molecule. Whether a search finds such a form is partly chance, and can make similar precursors' binding differ by over 2 eV. The precursor's carbon has no sink in the model's main runs, so any that stays shuts the face, and limits the growth by assumption. A lack of deposition by the precursor alone, or a window's upper end, is therefore no sign that it's stable. In the other limit, if its carbon can also become graphite with no barrier, which may be too easy, the precursor alone first goes on depositing at 100 °C in rev-vdW-DF2. Only bare C atoms and chains become graphite, so any other fragments can jam the face, and delay that by over 100 K.", "rev-vdW-DF2": 323.0, "r²SCAN+rVV10": 323.0, "optB88-vdW": 323.0, "RPBE": 323.0}], "agreement": {"margin": 25.0, "all methods but RPBE": {"on_each_member's_sign": {"agree": 3, "disagree": 0}, "on_each_pair's_order": {"agree": 0, "disagree": 0, "too_close_to_tell": 3}}, "all methods": {"on_each_member's_sign": {"agree": 3, "disagree": 0}, "on_each_pair's_order": {"agree": 0, "disagree": 0, "too_close_to_tell": 3}}, "r²SCAN+rVV10 against rev-vdW-DF2": {"on_each_member's_sign": {"agree": 3, "disagree": 0}, "on_each_pair's_order": {"agree": 0, "disagree": 0, "too_close_to_tell": 3}, "mean_difference": 0.0, "mean_absolute_difference_as_percent_of_the_mean_size": 0.0, "mean_absolute_difference_in_changes_between_members_as_percent_of_their_mean_size": null}, "optB88-vdW against rev-vdW-DF2": {"on_each_member's_sign": {"agree": 3, "disagree": 0}, "on_each_pair's_order": {"agree": 0, "disagree": 0, "too_close_to_tell": 3}, "mean_difference": 0.0, "mean_absolute_difference_as_percent_of_the_mean_size": 0.0, "mean_absolute_difference_in_changes_between_members_as_percent_of_their_mean_size": null}}}, {"quantity": "the lowest temperature at which the precursor by itself goes on depositing if its carbon can also become graphite with no barrier, in K", "methods_and_checks": ["Our own mean-field simulations of thermal ALD on one face of the film, every 25 °C from 50 to 650 °C, with rate constants from plane-wave DFT: rev-vdW-DF2's structures and vibrations, and each functional's single points. Doses are 10 Pa of the precursor for 2 s and 100 Pa of each co-reactant for 10 s. optB88-vdW is close kin to rev-vdW-DF2, and RPBE has no dispersion, which can give a molecule a false barrier to landing. The model has only the film's own surface and buries free carbon only where a quantity says so, so it can miss the decomposition that ends a real window. It assumes that by-products never return, so that an uphill cycle can run, that a dose of Si or B limits itself, and that just one layer of a compound film can react in a cycle, and mixes freely. It also assumes that H and a co-reactant's own species don't crowd the precursor's, though in DFT's layers they do. Many windows rest on that, so a note gives rev-vdW-DF2's value with shared crowding where it differs. Each cycle has its own list of steps, whose choice can change a carbon-bearing precursor's growth hundreds of times, and decide whether there is any. A full layer can jam, since a step's products need their whole size in it, which can give a false lack of growth. Growth can be very sensitive to those sizes: making one residue 7% smaller cut one cycle's a hundredfold, and giving fragments that differ only in H their own sizes, in place of one, moved some onsets by over 200 K, in several functionals alike. Growth counts as the film's where it's near its composition, the precursor doesn't go on depositing with its residues, and no one foreign solid stays favoured, with over one atom a nm² of its foreign elements on the face, through all the doses (in unlimited growth, the precursor's) of the last cycle, or of most of the last ones where they swing. One usually is after some dose, so a real film may be impure. Growth doesn't count as self-limited where a longer dose of the precursor, or of a co-reactant with Al or Zn, was found to raise the deposit steeply, to several layers. All four functionals put every checked deposition from a halide, a carbonyl or RuO4 too far uphill, by about half of its enthalpy's mean size, so a lack of growth, or etching, may be false even where they agree. This model missed our pass mark against published processes (70% of each outcome right, and temperatures within 50 K, better than guessing their median and 75% in order). So did an earlier version, whose cases guided its changes. It ran at its own doses, on flat faces, and is fitted to no case, but wasn't built blind to any. Growth counted, self-limited or not, at any temperature that the paper tried, unless one foreign solid stayed favoured. The figures are rev-vdW-DF2's. Its new cases are too few for a pass. Of 6 processes that grew the metal, it grew it in 3, but all of those are just old cases with one more dose. In 6 that grew an oxide or a nitride, it grew no metal, but nothing else either. For 7 precursors, its temperatures of decomposition were a mean 219 K from the published ones (42% of the absolute temperature; +162 K with its sign), or 120 K (23%; +40 K) if their carbon can become graphite, against 85 K for guessing their median. Many of the published ones are only upper bounds, and one is disputed. On the old cases, which are no test of the changes, it grew the metal in 19 of the 24 that did (RPBE in 4, and rev-vdW-DF2 in 2 if every adsorbate crowds every other), and wrongly in 3 of the 11 that didn't. It was off by 78 K (16%; +58 K) in 18 lowest reported temperatures of growth, against 47 K for guessing, and by 267 K (50%; +255 K) in 8 of decomposition, or 126 K (24%; +37 K) with graphite, against 86 K. Temperatures outside 50 to 650 °C count as those ends, and without graphite 9 of the 15 precursors didn't decompose below 650 °C. Most of the processes that grew the metal burn the ligands of Ru, Rh or Ir, and none confirms the model's growth from a chloride, or of a silicide or an aluminide. The model also missed our pass mark on published processes for Co, Cu, Ni, Pt, W and four nitrides, with no silicide or aluminide among them. They were listed beforehand, but the model was then changed after runs on closely related cycles, and a few weren't calculated. In rev-vdW-DF2 it grew the metal in 13 of 15 that did (7 if every adsorbate crowds every other, and 4 in RPBE), though two of those were only a Cu precursor's own decomposition. The count stayed at 13 until more of nitrogen's steps were added, which made it 14, but that came after these results had been seen, so the gain is no test. It grew the metal in just 2 of 12 more that had been set aside as poorer tests. It grew a conducting nitride in 2 of 10 that did, and only from 450 °C. Of 28 that gave an oxide, another nitride or nothing, it wrongly grew the conductor in 11 (4 with that crowding), and nothing in 14. With O₂ or O₃ as the only co-reactant, all 12 processes of Co, Cu, Ni and W really gave oxides, but it gave the metal in 7. It was off by a mean 122 K (23% of the absolute temperature; +89 K with its sign) in 11 lowest reported temperatures of growth, most of all on the nitrides, against 79 K for guessing their median. In 11 temperatures of decomposition, many only bounds and none on Cu or Ni, it was off by 264 K (51%; +264 K), or 135 K (26%; +84 K) with graphite, against 66 K. Those figures count as 650 °C the 2 that didn't grow below that, and the 7 that didn't decompose (1 with graphite)."], "members": [{"member": "Rh(100)", "note": "No temperature can be given in RPBE. The precursor's carbon has no sink in the model's main runs, so any that stays shuts the face, and limits the growth by assumption. A lack of deposition by the precursor alone, or a window's upper end, is therefore no sign that it's stable. In the other limit, if its carbon can also become graphite with no barrier, which may be too easy, the precursor alone first goes on depositing at 275 °C in rev-vdW-DF2. Only bare C atoms and chains become graphite, so any other fragments can jam the face, and delay that by over 100 K.", "rev-vdW-DF2": 548.0, "r²SCAN+rVV10": 573.0, "optB88-vdW": 548.0}, {"member": "Rh(111)", "note": "No temperature can be given in RPBE. Its outcome depends on steps whose tops weren't found. The precursor's carbon has no sink in the model's main runs, so any that stays shuts the face, and limits the growth by assumption. A lack of deposition by the precursor alone, or a window's upper end, is therefore no sign that it's stable. In the other limit, if its carbon can also become graphite with no barrier, which may be too easy, the precursor alone first goes on depositing at 375 °C in rev-vdW-DF2. Only bare C atoms and chains become graphite, so any other fragments can jam the face, and delay that by over 100 K.", "rev-vdW-DF2": 648.0, "r²SCAN+rVV10": 673.0, "optB88-vdW": 648.0}, {"member": "Rh(211)", "note": "No temperature can be given in RPBE. Perhaps lower in optB88-vdW. With shared crowding, 323 K. In the model all sites are alike, and each fragment and top has the best place that was found, so on this face every site can act as the step's edge, and the terraces have no paths of their own. As the precursor lands, a ligand already lets go of much of its hold on the metal, so its binding includes that, and its first barriers aren't those of the whole molecule. Whether a search finds such a form is partly chance, and can make similar precursors' binding differ by over 2 eV. The precursor's carbon has no sink in the model's main runs, so any that stays shuts the face, and limits the growth by assumption. A lack of deposition by the precursor alone, or a window's upper end, is therefore no sign that it's stable. In the other limit, if its carbon can also become graphite with no barrier, which may be too easy, the precursor alone first goes on depositing at 100 °C in rev-vdW-DF2. Only bare C atoms and chains become graphite, so any other fragments can jam the face, and delay that by over 100 K.", "rev-vdW-DF2": 373.0, "r²SCAN+rVV10": 548.0, "optB88-vdW": 323.0}], "agreement": {"margin": 25.0, "all methods": {"on_each_member's_sign": {"agree": 3, "disagree": 0}, "on_each_pair's_order": {"agree": 2, "disagree": 0, "too_close_to_tell": 1}}, "r²SCAN+rVV10 against rev-vdW-DF2": {"on_each_member's_sign": {"agree": 3, "disagree": 0}, "on_each_pair's_order": {"agree": 2, "disagree": 0, "too_close_to_tell": 1}, "mean_difference": 75.0, "mean_absolute_difference_as_percent_of_the_mean_size": 14.3, "mean_absolute_difference_in_changes_between_members_as_percent_of_their_mean_size": 54.5}, "optB88-vdW against rev-vdW-DF2": {"on_each_member's_sign": {"agree": 3, "disagree": 0}, "on_each_pair's_order": {"agree": 3, "disagree": 0}, "mean_difference": -16.7, "mean_absolute_difference_as_percent_of_the_mean_size": 3.2, "mean_absolute_difference_in_changes_between_members_as_percent_of_their_mean_size": 18.2}}}, {"quantity": "the width of the film's window of self-limited growth up to 400 °C, in K (25 for each temperature in it)", "methods_and_checks": ["Our own mean-field simulations of thermal ALD on one face of the film, every 25 °C from 50 to 650 °C, with rate constants from plane-wave DFT: rev-vdW-DF2's structures and vibrations, and each functional's single points. Doses are 10 Pa of the precursor for 2 s and 100 Pa of each co-reactant for 10 s. optB88-vdW is close kin to rev-vdW-DF2, and RPBE has no dispersion, which can give a molecule a false barrier to landing. The model has only the film's own surface and buries free carbon only where a quantity says so, so it can miss the decomposition that ends a real window. It assumes that by-products never return, so that an uphill cycle can run, that a dose of Si or B limits itself, and that just one layer of a compound film can react in a cycle, and mixes freely. It also assumes that H and a co-reactant's own species don't crowd the precursor's, though in DFT's layers they do. Many windows rest on that, so a note gives rev-vdW-DF2's value with shared crowding where it differs. Each cycle has its own list of steps, whose choice can change a carbon-bearing precursor's growth hundreds of times, and decide whether there is any. A full layer can jam, since a step's products need their whole size in it, which can give a false lack of growth. Growth can be very sensitive to those sizes: making one residue 7% smaller cut one cycle's a hundredfold, and giving fragments that differ only in H their own sizes, in place of one, moved some onsets by over 200 K, in several functionals alike. Growth counts as the film's where it's near its composition, the precursor doesn't go on depositing with its residues, and no one foreign solid stays favoured, with over one atom a nm² of its foreign elements on the face, through all the doses (in unlimited growth, the precursor's) of the last cycle, or of most of the last ones where they swing. One usually is after some dose, so a real film may be impure. Growth doesn't count as self-limited where a longer dose of the precursor, or of a co-reactant with Al or Zn, was found to raise the deposit steeply, to several layers. All four functionals put every checked deposition from a halide, a carbonyl or RuO4 too far uphill, by about half of its enthalpy's mean size, so a lack of growth, or etching, may be false even where they agree. This model missed our pass mark against published processes (70% of each outcome right, and temperatures within 50 K, better than guessing their median and 75% in order). So did an earlier version, whose cases guided its changes. It ran at its own doses, on flat faces, and is fitted to no case, but wasn't built blind to any. Growth counted, self-limited or not, at any temperature that the paper tried, unless one foreign solid stayed favoured. The figures are rev-vdW-DF2's. Its new cases are too few for a pass. Of 6 processes that grew the metal, it grew it in 3, but all of those are just old cases with one more dose. In 6 that grew an oxide or a nitride, it grew no metal, but nothing else either. For 7 precursors, its temperatures of decomposition were a mean 219 K from the published ones (42% of the absolute temperature; +162 K with its sign), or 120 K (23%; +40 K) if their carbon can become graphite, against 85 K for guessing their median. Many of the published ones are only upper bounds, and one is disputed. On the old cases, which are no test of the changes, it grew the metal in 19 of the 24 that did (RPBE in 4, and rev-vdW-DF2 in 2 if every adsorbate crowds every other), and wrongly in 3 of the 11 that didn't. It was off by 78 K (16%; +58 K) in 18 lowest reported temperatures of growth, against 47 K for guessing, and by 267 K (50%; +255 K) in 8 of decomposition, or 126 K (24%; +37 K) with graphite, against 86 K. Temperatures outside 50 to 650 °C count as those ends, and without graphite 9 of the 15 precursors didn't decompose below 650 °C. Most of the processes that grew the metal burn the ligands of Ru, Rh or Ir, and none confirms the model's growth from a chloride, or of a silicide or an aluminide. The model also missed our pass mark on published processes for Co, Cu, Ni, Pt, W and four nitrides, with no silicide or aluminide among them. They were listed beforehand, but the model was then changed after runs on closely related cycles, and a few weren't calculated. In rev-vdW-DF2 it grew the metal in 13 of 15 that did (7 if every adsorbate crowds every other, and 4 in RPBE), though two of those were only a Cu precursor's own decomposition. The count stayed at 13 until more of nitrogen's steps were added, which made it 14, but that came after these results had been seen, so the gain is no test. It grew the metal in just 2 of 12 more that had been set aside as poorer tests. It grew a conducting nitride in 2 of 10 that did, and only from 450 °C. Of 28 that gave an oxide, another nitride or nothing, it wrongly grew the conductor in 11 (4 with that crowding), and nothing in 14. With O₂ or O₃ as the only co-reactant, all 12 processes of Co, Cu, Ni and W really gave oxides, but it gave the metal in 7. It was off by a mean 122 K (23% of the absolute temperature; +89 K with its sign) in 11 lowest reported temperatures of growth, most of all on the nitrides, against 79 K for guessing their median. In 11 temperatures of decomposition, many only bounds and none on Cu or Ni, it was off by 264 K (51%; +264 K), or 135 K (26%; +84 K) with graphite, against 66 K. Those figures count as 650 °C the 2 that didn't grow below that, and the 7 that didn't decompose (1 with graphite)."], "members": [{"member": "Rh(100)", "note": "With shared crowding, 75 K. The precursor's own deposition leaves 100 K of rev-vdW-DF2's window if its carbon can also become graphite with no barrier. At 300 °C rev-vdW-DF2 favours solid C after Rh(MeCp)(chd), by 0.67 eV an atom; and RhO2 after O2, by 0.44 eV an atom. The model keeps such atoms on top, for another dose to remove, so a real film may be less pure, or that solid. The precursor's carbon has no sink in the model's main runs, so any that stays shuts the face, and limits the growth by assumption. A lack of deposition by the precursor alone, or a window's upper end, is therefore no sign that it's stable. In the other limit, if its carbon can also become graphite with no barrier, which may be too easy, the precursor alone first goes on depositing at 275 °C in rev-vdW-DF2. Only bare C atoms and chains become graphite, so any other fragments can jam the face, and delay that by over 100 K. RhO2 leaves as fast as its vapour pressure in the model allows at 350 to 425 °C in RPBE. That rate is an upper bound, and the pressure can be several powers of ten off, so any etching, onset or end of growth there is unsure. At 225 °C in r²SCAN+rVV10 the cycles don't settle, but swing, and their mean is given. Such swings need the model's uniform layer, and may not be real. Up to 400 °C the film is etched as RhO2 in only some functionals (375 to 400 °C in RPBE), so that may be their error. At 375 °C that gas's vapour pressure is about 1e-17 Pa in rev-vdW-DF2, 1e-23 Pa in r²SCAN+rVV10, 1e-18 Pa in optB88-vdW and 1e-5 Pa in RPBE. Near or below the simulated amounts of O*, DFT's layers rebuild the face or react, so their saturation is unsure, and a real face may go on reacting.", "rev-vdW-DF2": 225.0, "r²SCAN+rVV10": 200.0, "optB88-vdW": 225.0, "RPBE": 0.0}, {"member": "Rh(111)", "note": "With shared crowding, 25 K. The precursor's own deposition leaves 225 K of rev-vdW-DF2's window if its carbon can also become graphite with no barrier. At 275 °C rev-vdW-DF2 favours solid C after Rh(MeCp)(chd), by 0.88 eV an atom; and RhO2 after O2, by 0.39 eV an atom. The model keeps such atoms on top, for another dose to remove, so a real film may be less pure, or that solid. Its outcome depends on steps whose tops weren't found. The precursor's carbon has no sink in the model's main runs, so any that stays shuts the face, and limits the growth by assumption. A lack of deposition by the precursor alone, or a window's upper end, is therefore no sign that it's stable. In the other limit, if its carbon can also become graphite with no barrier, which may be too easy, the precursor alone first goes on depositing at 375 °C in rev-vdW-DF2. Only bare C atoms and chains become graphite, so any other fragments can jam the face, and delay that by over 100 K. RhO2 leaves as fast as its vapour pressure in the model allows at 350 to 400 °C in RPBE. That rate is an upper bound, and the pressure can be several powers of ten off, so any etching, onset or end of growth there is unsure. Up to 400 °C the film is etched as RhO2 in only some functionals (375 to 400 °C in RPBE), so that may be their error. At 375 °C that gas's vapour pressure is about 1e-17 Pa in rev-vdW-DF2, 1e-23 Pa in r²SCAN+rVV10, 1e-18 Pa in optB88-vdW and 1e-5 Pa in RPBE.", "rev-vdW-DF2": 275.0, "r²SCAN+rVV10": 200.0, "optB88-vdW": 225.0, "RPBE": 0.0}, {"member": "Rh(211)", "note": "With shared crowding, 0 K. The precursor's own deposition leaves 75 K of rev-vdW-DF2's window if its carbon can also become graphite with no barrier. At 275 °C rev-vdW-DF2 favours solid C after Rh(MeCp)(chd), by 0.32 eV an atom; and RhO2 after O2, by 0.46 eV an atom. The model keeps such atoms on top, for another dose to remove, so a real film may be less pure, or that solid. In the model all sites are alike, and each fragment and top has the best place that was found, so on this face every site can act as the step's edge, and the terraces have no paths of their own. As the precursor lands, a ligand already lets go of much of its hold on the metal, so its binding includes that, and its first barriers aren't those of the whole molecule. Whether a search finds such a form is partly chance, and can make similar precursors' binding differ by over 2 eV. The precursor's carbon has no sink in the model's main runs, so any that stays shuts the face, and limits the growth by assumption. A lack of deposition by the precursor alone, or a window's upper end, is therefore no sign that it's stable. In the other limit, if its carbon can also become graphite with no barrier, which may be too easy, the precursor alone first goes on depositing at 100 °C in rev-vdW-DF2. Only bare C atoms and chains become graphite, so any other fragments can jam the face, and delay that by over 100 K. RhO2 leaves as fast as its vapour pressure in the model allows at 350 to 425 °C in RPBE. That rate is an upper bound, and the pressure can be several powers of ten off, so any etching, onset or end of growth there is unsure. Growth counts as self-limited at 275 to 300 and 375 to 550 °C in optB88-vdW, though it's unlimited at a lower temperature. Only thresholds tell the two apart, so it may still rise in step with the dose. Growth counts as self-limited at 375 to 450 °C in rev-vdW-DF2, but may not be saturated, since at up to 100 K less the deposit rises steeply with a longer dose. At 50 to 75 °C in rev-vdW-DF2; 50 °C in optB88-vdW the cycles don't settle, but swing, and their mean is given. Such swings need the model's uniform layer, and may not be real. Up to 400 °C the film is etched as RhO2 in only some functionals (375 to 400 °C in RPBE), so that may be their error. At 375 °C that gas's vapour pressure is about 1e-17 Pa in rev-vdW-DF2, 1e-23 Pa in r²SCAN+rVV10, 1e-18 Pa in optB88-vdW and 1e-5 Pa in RPBE. In rev-vdW-DF2 at 50 to 100 and 325 to 650 °C the cycles leave over 1.5 units of adsorbed oxide on each nm². It's crowded by its footprint, a rough rule on which the growth can depend strongly. Near or below the simulated amounts of O*, DFT's layers rebuild the face or react, so their saturation is unsure, and a real face may go on reacting.", "rev-vdW-DF2": 250.0, "r²SCAN+rVV10": 225.0, "optB88-vdW": 100.0, "RPBE": 0.0}], "agreement": {"margin": 25.0, "all methods but RPBE": {"on_each_member's_sign": {"agree": 3, "disagree": 0}, "on_each_pair's_order": {"agree": 0, "disagree": 0, "too_close_to_tell": 3}}, "all methods": {"on_each_member's_sign": {"agree": 0, "disagree": 0, "too_close_to_tell": 3}, "on_each_pair's_order": {"agree": 0, "disagree": 0, "too_close_to_tell": 3}}, "r²SCAN+rVV10 against rev-vdW-DF2": {"on_each_member's_sign": {"agree": 3, "disagree": 0}, "on_each_pair's_order": {"agree": 0, "disagree": 0, "too_close_to_tell": 3}, "mean_difference": -41.7, "mean_absolute_difference_as_percent_of_the_mean_size": 16.7, "mean_absolute_difference_in_changes_between_members_as_percent_of_their_mean_size": 100.0}, "optB88-vdW against rev-vdW-DF2": {"on_each_member's_sign": {"agree": 3, "disagree": 0}, "on_each_pair's_order": {"agree": 0, "disagree": 0, "too_close_to_tell": 3}, "mean_difference": -66.7, "mean_absolute_difference_as_percent_of_the_mean_size": 26.7, "mean_absolute_difference_in_changes_between_members_as_percent_of_their_mean_size": 300.0}, "RPBE against rev-vdW-DF2": {"on_each_member's_sign": {"agree": 0, "disagree": 0, "too_close_to_tell": 3}, "on_each_pair's_order": {"agree": 0, "disagree": 0, "too_close_to_tell": 3}, "mean_difference": -250.0, "mean_absolute_difference_as_percent_of_the_mean_size": 100.0, "mean_absolute_difference_in_changes_between_members_as_percent_of_their_mean_size": 100.0}}}]}